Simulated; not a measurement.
{"formula": "Y4Ru3Pt", "space_group": "Pmmm", "property": "Bader charges", "method": {"name": "r²SCAN, with Bader's analysis of the density", "program": "our DFT code", "known_error": "In our tests on over 100 crystals, our DFT code's and VASP's mean charges of an element differed by 0.01 e in the median, and by about 0.3 e at most, in perchlorates, where our DFT code's match a calculation with all the electrons."}, "notes": ["Sites are numbered by element in the order of the structure's list, and are given only where an element's atoms differ by 0.05 e or more.", "A Bader charge is not an oxidation state: in a salt it's usually smaller, and in an alloy it also counts how the atoms share the space.", "Our own script averages the atoms' charges, and gives any maximum of the density on a bond between two like atoms of a non-metal or metalloid to those atoms.", "Electrons between the atoms, as in an electride, count as an atom's unless the density has a maximum there.", "The values leave out spin–orbit coupling."], "structure": {"cell": {"a": 3.438, "b": 4.825, "c": 9.585}, "sites": [["Y", "1a", 0, 0, 0], ["Y", "1c", 0, 0, 0.5], ["Y", "2r", 0, 0.5, 0.244], ["Ru", "1f", 0.5, 0.5, 0], ["Ru", "2s", 0.5, 0, 0.2518], ["Pt", "1h", 0.5, 0.5, 0.5]], "relaxed_in": "r²SCAN", "starting_structure": "a guess, made by putting other elements into another crystal's structure, and relaxing or resizing it with learned potentials"}, "values": {"mean_charges_e": {"Y": 1.57, "Ru": -1.51, "Pt": -1.74}, "charges_of_unlike_sites_e": {"Y1": 1.53, "Y2": 1.61, "Y3": 1.56, "Ru1": -1.57, "Ru2": -1.48}, "mean_basin_volumes_Å3": {"Y": 14.3, "Ru": 25.0, "Pt": 26.9}}, "ground_state": {"method": "r²SCAN", "program": "our DFT code", "energy_above_hull_meV_per_atom": 15, "magnetic_order": "none"}, "run_times": {"this_property": ["Our DFT code, r²SCAN single point with Bader charges (8 atoms, 560 k-points): 56 s on 4 vCPUs (Intel Xeon)."]}}